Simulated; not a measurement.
{"formula": "Ti2Rh5GaB2", "space_group": "P4/mbm", "property": "plasma frequency and Fermi velocity", "method": {"name": "r²SCAN", "program": "The DFT code and BoltzTraP2 26.3.1", "known_error": "In our tests on 28 metals, its plasma frequencies missed the measured ones by 13% in the median and were mostly too high, most of all in the magnets Fe and FeSn, at 1.7 and 2.6 times the measured."}, "notes": ["BoltzTraP2 interpolated the bands from 144 irreducible k-points. The sums over the Fermi surface are at 300 K, without spin–orbit coupling. The plasma frequency is Drude's, unscreened. All electrons are taken to have one mean free path λ, which isn't calculated. Correlations that make electrons heavier are left out.", "These are the figures of the magnetic order that is given, and can change much with that order."], "caution": "Some of these results are doubtful; see the notes after them.", "structure": {"cell": {"a": 9.112, "c": 3.026}, "sites": [["Ti", "4g", 0.1748, 0.6748, 0], ["Rh", "2c", 0, 0.5, 0.5], ["Rh", "8j", 0.0718, 0.2151, 0.5], ["Ga", "2a", 0, 0, 0], ["B", "4g", 0.3748, 0.8748, 0]], "relaxed_in": "r²SCAN", "starting_structure": "a guess, made by putting other elements into a known structure and scaling its cell"}, "values": {"plasma_frequency_eV": 3.11, "rms_fermi_velocity_1e5_m_per_s": 3.15, "resistivity_times_mean_free_path_1e-16_ohm_m2": 17.1, "lowest_plasma_frequency_eV": 1.14, "highest_plasma_frequency_eV": 5.14, "resistivity_times_mean_free_path_along_best_axis_1e-16_ohm_m2": 6.58, "resistivity_times_mean_free_path_along_worst_axis_1e-16_ohm_m2": 85.6}, "ground_state": {"method": "r²SCAN", "program": "dft", "energy_above_hull_meV_per_atom": 19, "magnetic_order": "antiferromagnetic", "kind_of_order_is_decided_in_this_method": false}, "notes_on_the_results": {"notes": ["The plasma frequency is 1.14 eV in the ab plane and 5.14 along c, with a root mean square of 3.11. On their own k-mesh, these sums have 0.47 states per eV and atom at the Fermi level.", "The resistivity times λ is 85.6 × 10⁻¹⁶ Ω m² in the ab plane and 6.58 along c, with a harmonic mean of 17.1.", "Its free electrons move almost only along one direction. Such a metal often opens a gap by a Peierls distortion, which needs a larger cell or less symmetry than the relaxation allows.", "The remaining notes are on the crystal's structure and ground state.", "The magnetic order is undecided, since the lowest states are too close to rank with confidence. DFT often gives a metal weak moments that the real one lacks, so this one's may not be real."]}, "run_times": {"this_property": ["r²SCAN single point with band energies, 3 runs (20 atoms, 352 k-points, spin-polarised): from 35 s (bands at 65 k-points) to 4.3 min (bands at 320 k-points) on 16 vCPUs, summing to 7.2 min.", "BoltzTraP2, band interpolation and Boltzmann transport, 2 runs (20 atoms, 22 bands): 3 s (65 irreducible k-points) and 3 s (144 irreducible k-points) on 4 vCPUs (AMD EPYC).", "Together these used 1.9 vCPU-hours."]}}